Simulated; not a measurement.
{"formula": "Sr8In2Ge", "space_group": "C2/m", "property": "plasma frequency and Fermi velocity", "method": {"name": "r²SCAN", "program": "The DFT code and BoltzTraP2 26.3.1", "known_error": "In our tests on 28 metals, its plasma frequencies missed the measured ones by 13% in the median and were mostly too high, most of all in the magnets Fe and FeSn, at 1.7 and 2.6 times the measured."}, "notes": ["BoltzTraP2 interpolated the bands from 403 irreducible k-points. The sums over the Fermi surface are at 300 K, without spin–orbit coupling. The plasma frequency is Drude's, unscreened. All electrons are taken to have one mean free path λ, which isn't calculated. Correlations that make electrons heavier are left out.", "These are the figures of the magnetic order that is given, and can change much with that order."], "caution": "The crystal's structure or ground state is in some doubt; see the notes after the results.", "values": {"plasma_frequency_eV": 1.47, "rms_fermi_velocity_1e5_m_per_s": 3.09, "resistivity_times_mean_free_path_1e-16_ohm_m2": 73.8, "lowest_plasma_frequency_eV": 1.32, "highest_plasma_frequency_eV": 1.66, "resistivity_times_mean_free_path_along_best_axis_1e-16_ohm_m2": 63.3, "resistivity_times_mean_free_path_along_worst_axis_1e-16_ohm_m2": 86.7, "spin_polarisation_of_current_percent": 91}, "structure": {"cell": {"a": 20.401, "b": 5.745, "c": 7.877, "beta": 108.9}, "sites": [["Sr", "4i", 0.0944, 0, 0.4272], ["Sr", "4i", 0.1588, 0, 0.9575], ["Sr", "4i", 0.2894, 0, 0.6941], ["Sr", "4i", 0.4745, 0, 0.2054], ["In", "4i", 0.321, 0, 0.2988], ["Ge", "2a", 0, 0, 0]], "relaxed_in": "r²SCAN", "starting_structure": "a guess, made by putting other elements into a known structure and scaling its cell"}, "ground_state": {"method": "r²SCAN", "program": "dft", "energy_above_hull_meV_per_atom": 38, "magnetic_order": "ferromagnetic"}, "notes_on_the_results": {"notes": ["The plasma frequency is 1.66 eV at 13° from the normal to the bc plane, 1.43 along b and 1.32 at 13° from c, with a root mean square of 1.47.", "The resistivity times λ is 63.3 × 10⁻¹⁶ Ω m² at 13° from the normal to the bc plane, 75.2 along b and 86.7 at 13° from c, with a harmonic mean of 73.8.", "The mean plasma frequency is 1.44 eV for the majority spin and 0.32 eV for the minority spin, which add in squares. In these sums the two spins have 0.32 and 0.02 states per eV and atom, with root-mean-square velocities of 3.12 and 2.59 × 10⁵ m/s. With one relaxation time, the current's spin polarisation is 91%, in favour of the majority spin.", "The remaining notes are on the crystal's structure and ground state.", "DFT often gives a metal weak moments that the real one lacks, so this one's may not be real."]}, "run_times": {"this_property": ["r²SCAN single point with band energies, 5 runs (11 atoms, 200 k-points, spin-polarised): from 35 s (bands at 58 k-points) to 1.7 min (bands at 403 k-points) on 16 vCPUs, summing to 5.0 min.", "BoltzTraP2, band interpolation and Boltzmann transport, 3 runs (11 atoms, 10 bands): from 2 s (58 irreducible k-points) to 3 s (403 irreducible k-points) on 4 vCPUs (AMD EPYC), summing to 7 s.", "Together these used 80 vCPU-minutes."]}}